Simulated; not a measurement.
{"formula": "GeSbTe3", "space_group": "R-3", "property": "infrared spectrum", "method": {"name": "r²SCAN+rVV10, from the harmonic vibrations at Γ and the Born charges, with the response to a field in r²SCAN", "program": "dft", "known_error": "In our tests of r²SCAN on 200 measured infrared and Raman lines of 41 crystals, half of the frequencies were within 1.6% and nine in ten within 7%, soft ones worst, but no intensity was compared with a measurement."}, "notes": ["By symmetry, the optical modes are 5Ag + 5Eg, seen in Raman spectra alone; and 4Au + 4Eu, seen in infrared spectra alone.", "The lines are at their harmonic, transverse frequencies. Stability away from Γ wasn't calculated. Only some are described one by one, mostly the strongest. Intensities are areas, averaged over directions and for a mole of the formula as it's written. A relative one has the largest as 100, and is null where symmetry forbids the line. Brackets give the direction of the field that is absorbed. Only the main shares of the kinetic energy are given. A line with no motion named may still stretch bonds.", "The remaining notes are on the crystal's structure and ground state.", "The ground state's two gaps alone don't show whether spin–orbit coupling has inverted the bands.", "Without spin–orbit coupling, a narrow gap in r²SCAN+rVV10 of a compound of Sb, Te, Hg or Tl can be too wide as well as too narrow.", "With spin–orbit coupling a gap in r²SCAN+rVV10 is usually too narrow, unless the bands are inverted, so it needn't be nearer the real one than the gap without."], "caution": "Some of these results are doubtful; see the notes after them.", "values": {"infrared_active_lines": 8, "strongest_line_cm-1": null}, "structure": {"cell": {"a": 7.269, "c": 21.449}, "sites": [["Ge", "6c", 0, 0, 0.056], ["Sb", "6c", 0, 0, 0.3337], ["Te", "18f", 0.0024, 0.3421, 0.9079]], "relaxed_in": "r²SCAN+rVV10", "starting_structure": "a guess, made by putting other elements into another crystal's structure, and relaxing or resizing it with learned potentials"}, "ground_state": {"method": "r²SCAN+rVV10", "program": "dft", "energy_above_hull_meV_per_atom": 0, "magnetic_order": "none"}, "notes_on_the_results": {"notes": ["The response to a field didn't converge with the k-points. The DFT code puts the error of ε∞ at 1.5. So the spectrum's numbers are only as calculated, and none but the number of lines counts as a value.", "Of the other modes, the infrared spectrum allows those at 63, 87 and 176 cm⁻¹, and forbids those at 67, 68, 74, 97, 106, 111, 129 and 218 cm⁻¹.", "The Born charges, as means over directions and each element's atoms, are 1.95 for Ge, 5.33 for Sb and −2.43 for Te.", "Spin–orbit coupling may invert the bands, and these values, which leave it out, could then be far off.", "The remaining notes are on the crystal's structure and ground state.", "An estimate puts this formula's other structure higher. It rests on a stored DFT result in the DFT code's r²SCAN+D4, shifted by a fit to the scale of the DFT code's r²SCAN+rVV10. Only the shift depends on a structure that a learned potential relaxed."]}, "run_times": {"this_property": ["r²SCAN+rVV10 finite-difference Γ-point phonons with their ground state (10 atoms, 5×5×5 k-mesh): 5.7 min on 16 vCPUs (AMD EPYC).", "r²SCAN DFPT permittivity and Born charges with their ground state (10 atoms, 5×5×5 k-mesh, 8×8×8 k-mesh for the field's response in a reduced basis): 13 min on 16 vCPUs (Intel Xeon).", "r²SCAN DFPT permittivity and Born charges with their ground state (10 atoms, 448 k-points, 1,536-point k-mesh for the field's response in a reduced basis): 27 min on 32 vCPUs (Intel Xeon).", "Together these used 19 vCPU-hours."]}}